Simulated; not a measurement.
{"material": "Cmcm BaPdS₂(010) on P4/nmm LaSF(001)", "family": "junctions of semiconductors and insulators", "design": {"substrate": "LaSF", "film": "BaPdS2", "fit": 1}, "method": "One abrupt interface between two stoichiometric slabs in vacuum, at 0 K, with the film strained to the substrate. Indices are on the axes of each space group's standard setting. Each crystal was relaxed beforehand in r²SCAN+rVV10 in VASP. The learned potential PET-MAD ranked its faces and endings, and with D3 chose the arrangement, and but for magnetic metals and some other magnets set the film's thinning and inner displacements and each slab's far face, which DFT holds as they are. r²SCAN+rVV10 in our DFT code (PAW, 480 eV, dipole correction) relaxed up to 6 Å on each side of the interface, and the same atoms of each slab alone, for up to three pairs of endings. The values are those of the pair with the highest work of separation less the cost of its two cuts, which is the potential's less what the bare slabs gain in DFT. Band edges are those of the unstrained bulk crystals in HSE06, plus any spin–orbit shift from r²SCAN in VASP, lined up by the atoms' potentials in each slab's middle, and followed to the interface along any field there.", "check_against_measurements": {"summary": "The valence offsets were compared with published measurements on 103 pairs, whatever face was measured, and the conduction offsets on 40, many of them derived from measured gaps. They were 0.91 and 0.93 eV off (root mean square). Half of the valence offsets were within 0.38 eV, but 19 missed by over 1 eV, and the worst by 3.9 eV. Sorted afterwards, those with a face that is said to be made neutral by a partly filled plane, or with a warning of a field, did no better than predicting no change, and those with a gap of over 6 eV were about 1.2 eV off. The work and the dipole are unchecked. About a fifth of the library was added after this comparison: most of its magnets, ordered alloys and semimetals, every crystal of over 24 atoms, and those with Pr, Nd or a noble gas.", "properties": {"valence offset": {"bar": "missed, with a mean error in a change of 0.92 eV, against a bar of 0.35 and 1.76 for predicting no change", "least_change_taken_as_resolved": "0.95 eV"}, "conduction offset": {"bar": "missed, with a mean error in a change of 0.70 eV, against a bar of 0.35 and 1.42 for predicting no change", "least_change_taken_as_resolved": "0.95 eV"}}}, "warnings": ["Nothing tests how far the two crystals would react in time, or whether this interface could be grown. Other faces, endings or oxygen contents can give very different values."], "caution": "Some of these results are doubtful; see the notes after them.", "substrate": {"formula": "LaSF", "space_group": "P4/nmm", "lattice_lengths_A": [4.039, 4.039, 6.932], "face": "(001)", "cells_in_the_ending": 1, "outer_planes_before_relaxing": "S, La at 0.8 Å, F₂ at 2.4 Å", "on_the_relaxed_bare_face": "each element's outermost atom lies at a depth of 0.0 Å for S, 0.9 Å for La and 2.5 Å for F", "hse06_gap_eV": 2.35, "r2scan_rvv10_gap_without_spin_orbit_coupling_eV": 1.82, "spin_orbit_coupling_included": true, "bare_ionisation_energy_eV": 7.01, "bare_electron_affinity_eV": 4.66}, "film": {"formula": "BaPdS2", "space_group": "Cmcm", "lattice_lengths_A": [6.777, 10.667, 5.605], "face": "(010)", "cells_in_the_ending": 1, "outer_planes_before_relaxing": "Ba, S₂ at 0.6 Å, Pd₂ at 1.6 Å, S₂ at 2.6 Å", "on_the_relaxed_bare_face": "each element's outermost atom lies at a depth of 0.0 Å for Ba, 0.3 Å for S and 1.4 Å for Pd", "note": "The lattice lengths are the unstrained crystal's, and the bare levels the strained film's.", "hse06_gap_eV": 1.2, "r2scan_rvv10_gap_without_spin_orbit_coupling_eV": 0.33, "spin_orbit_coupling_included": true, "bare_ionisation_energy_eV": 4.18, "bare_electron_affinity_eV": 2.98}, "fit": "3 cells of BaPdS₂(010) on 7 of LaSF(001), with [10-1] along [120], in 114.2 Å² and 246 atoms; the film is strained by +2.8% and −2.5% in the plane and +0.1% along its normal", "values": {"valence_offset_eV": 1.67, "conduction_offset_eV": 0.52, "work_of_separation_J_per_m2": 0.4, "shortest_distance_across_A": 3.13, "interface_dipole_eV": -1.16, "alignment": "staggered (type II), with the lower conduction edge in LaSF and the higher valence edge in BaPdS₂"}, "standard_errors": {"valence_offset_eV": 0.2, "conduction_offset_eV": 0.2, "interface_dipole_eV": 0.2}, "definitions": {"valence_offset_eV": "The film's valence edge less the substrate's.", "conduction_offset_eV": "The film's conduction edge less the substrate's.", "work_of_separation_J_per_m2": "The energy to part the interface into two relaxed slabs, with the film still strained.", "shortest_distance_across_A": "The shortest distance between an atom of the substrate and one of the film.", "interface_dipole_eV": "How far joining raises the film's levels against the substrate's, from where a common vacuum level puts them.", "standard_errors": "Rough allowances for tied endings, a field in a slab, charge in r²SCAN's bands or a semimetal's gap on the k-mesh. They aren't statistical, and leave out the method's own error."}, "search": ["the learned potential PET-MAD, with D3's dispersion, relaxed 32 placings, and has a work of separation of 0.47 J/m² for this one", "LaSF ends, before relaxing and in one cell of its face, in S, La at 0.8 Å, F₂ at 2.4 Å", "BaPdS₂ ends, before relaxing and in one cell of its face, in Ba, S₂ at 0.6 Å, Pd₂ at 1.6 Å, S₂ at 2.6 Å"], "other_endings": [], "bonding": "shortest distance across 3.13 Å (Ba–S, the film's atom first); contacts within 1.17 times their covalent radii and 0.7 Å of both atoms' shortest: Ba–S 4.4 per nm² at 3.13–3.57 Å", "structure": {"cell_A": [[4.039, 8.077, 0.0], [-12.116, 4.039, 0.0], [0.0, 0.0, 60.48]], "symbols": "S La F F La S S La F F La S S La F F La S S La F F La S S La F F La S S La F F La S S La F F La S S La F F La S S La F F La S S La F F La S S La F F La S S La F F La S S La F F La S S La F F La S S La F F La S S La F F La S S La F F La S S La F F La S S La F F La S S La F F La S S La F F La S Ba S S Pd Pd S S Ba Ba S S Pd Pd S S Ba Ba S S Pd Pd S S Ba Ba S S Pd Pd S S Ba Ba S S Pd Pd S S Ba Ba S S Pd Pd S S Ba Ba S S Pd Pd S S Ba Ba S S Pd Pd S S Ba Ba S S Pd Pd S S Ba Ba S S Pd Pd S S Ba Ba S S Pd Pd S S Ba Ba S S Pd Pd S S Ba Ba S S Pd Pd S S Ba Ba S S Pd Pd S S Ba Ba S S Pd Pd S S Ba", "substrate_atoms": 126, "positions_from_the_learned_potential_A": [[-6.06, 4.04, 7.26], [-8.07, 6.05, 8.16], [-8.07, 4.03, 9.78], [-6.06, 6.05, 9.77], [-6.06, 4.04, 11.38], [-8.08, 6.06, 12.2], [-6.06, 4.04, 14.31], [-8.08, 6.06, 15.13], [-8.08, 4.04, 16.72], [-6.06, 6.06, 16.72], [-6.06, 4.04, 18.31], [-8.08, 6.06, 19.14], [-6.06, 4.04, 21.24], [-8.1, 6.06, 22.04], [-8.1, 4.05, 23.74], [-6.08, 6.05, 23.61], [-6.04, 4.07, 25.2], [-7.98, 6.16, 26.23], [-6.06, 8.08, 7.26], [-8.07, 10.09, 8.16], [-8.07, 8.07, 9.78], [-6.06, 10.09, 9.77], [-6.06, 8.08, 11.38], [-8.08, 10.1, 12.2], [-6.06, 8.08, 14.31], [-8.08, 10.1, 15.13], [-8.08, 8.08, 16.72], [-6.06, 10.1, 16.72], [-6.06, 8.08, 18.31], [-8.08, 10.1, 19.14], [-6.06, 8.08, 21.24], [-8.07, 10.12, 22.08], [-8.08, 8.1, 23.68], [-6.03, 10.13, 23.72], [-6.0, 8.06, 25.14], [-8.0, 10.06, 26.26], [-2.02, 4.04, 7.26], [-4.03, 6.05, 8.16], [-4.03, 4.03, 9.78], [-2.02, 6.05, 9.77], [-2.02, 4.04, 11.38], [-4.04, 6.06, 12.2], [-2.02, 4.04, 14.31], [-4.04, 6.06, 15.13], [-4.04, 4.04, 16.72], [-2.02, 6.06, 16.72], [-2.02, 4.04, 18.31], [-4.04, 6.06, 19.14], [-2.02, 4.04, 21.24], [-4.04, 6.05, 21.99], [-4.05, 4.0, 23.63], [-2.01, 6.03, 23.59], [-2.08, 4.07, 25.19], [-4.03, 6.06, 26.02], [-2.02, 8.08, 7.26], [-4.03, 10.09, 8.16], [-4.03, 8.07, 9.78], [-2.02, 10.09, 9.77], [-2.02, 8.08, 11.38], [-4.04, 10.1, 12.2], [-2.02, 8.08, 14.31], [-4.04, 10.1, 15.13], [-4.04, 8.08, 16.72], [-2.02, 10.1, 16.72], [-2.02, 8.08, 18.31], [-4.04, 10.1, 19.14], [-2.02, 8.08, 21.24], [-4.04, 10.12, 22.03], [-4.03, 8.09, 23.6], [-6.05, 2.02, 23.63], [-2.02, 8.03, 25.12], [-3.92, 10.03, 26.18], [-10.09, 4.04, 7.26], [0.0, 2.01, 8.16], [-8.07, 12.11, 9.78], [-10.09, 6.05, 9.77], [-10.09, 4.04, 11.38], [0.0, 2.02, 12.2], [-10.1, 4.04, 14.31], [0.0, 2.02, 15.13], [0.0, 0.0, 16.72], [-10.1, 6.06, 16.72], [-10.1, 4.04, 18.31], [0.0, 2.02, 19.14], [-10.1, 4.04, 21.24], [-0.0, 1.99, 22.09], [-8.07, 12.1, 23.78], [-10.08, 6.05, 23.76], [-10.06, 4.03, 25.46], [-0.03, 2.02, 26.18], [-10.09, 8.08, 7.26], [0.0, 6.05, 8.16], [0.01, 4.03, 9.78], [2.02, 6.05, 9.77], [-10.09, 8.08, 11.38], [-0.0, 6.06, 12.2], [2.02, 4.04, 14.31], [-0.0, 6.06, 15.13], [0.0, 4.04, 16.72], [2.02, 6.06, 16.72], [2.02, 4.04, 18.31], [-0.0, 6.06, 19.14], [2.02, 4.04, 21.24], [0.03, 6.05, 22.04], [0.01, 4.01, 23.68], [2.03, 6.06, 23.76], [2.02, 4.06, 25.28], [-0.11, 6.0, 26.17], [2.02, 8.08, 7.26], [-4.03, 2.01, 8.16], [0.01, 8.07, 9.78], [-2.02, 2.02, 9.77], [2.02, 8.08, 11.38], [-4.04, 2.02, 12.2], [2.02, 8.08, 14.31], [-4.04, 2.02, 15.13], [0.0, 8.08, 16.72], [-2.02, 2.02, 16.72], [2.02, 8.08, 18.31], [-4.04, 2.02, 19.14], [2.02, 8.08, 21.24], [-4.03, 2.0, 22.03], [0.04, 8.05, 23.7], [-2.04, 1.99, 23.73], [1.97, 8.05, 25.47], [-4.13, 2.02, 26.2], [-3.38, 2.29, 53.22], [-1.73, 7.9, 52.89], [-6.36, 3.41, 52.89], [-0.01, 6.66, 51.84], [2.69, 7.33, 51.84], [-3.68, 4.07, 50.76], [0.97, 8.58, 50.76], [-2.02, 9.69, 50.19], [1.34, 6.99, 48.06], [-6.44, 3.18, 47.49], [-1.66, 8.11, 47.49], [-4.72, 1.95, 46.46], [-2.03, 2.62, 46.46], [1.04, 8.79, 45.43], [-3.75, 3.86, 45.43], [-1.35, 6.32, 44.85], [-3.37, 2.28, 42.72], [-1.73, 7.89, 42.15], [-6.37, 3.4, 42.15], [-0.01, 6.66, 41.12], [2.68, 7.33, 41.11], [-3.68, 4.07, 40.09], [0.97, 8.57, 40.08], [-2.03, 9.69, 39.51], [1.34, 6.99, 37.38], [-6.44, 3.18, 36.81], [-1.66, 8.11, 36.81], [-4.72, 1.95, 35.78], [-2.03, 2.62, 35.77], [1.04, 8.79, 34.74], [-3.75, 3.86, 34.74], [-1.35, 6.32, 34.17], [-3.41, 2.25, 32.01], [-1.66, 7.93, 31.43], [-6.37, 3.4, 31.46], [0.02, 6.63, 30.35], [2.69, 7.27, 30.4], [-3.67, 4.14, 29.35], [1.06, 8.46, 29.19], [-2.02, 9.73, 28.92], [-4.72, 9.02, 53.22], [-7.12, 6.56, 52.89], [-7.7, 10.14, 52.89], [-5.4, 5.32, 51.84], [-2.7, 5.99, 51.84], [-5.02, 10.8, 50.76], [-4.42, 7.23, 50.76], [-7.41, 8.34, 50.19], [-4.05, 5.65, 48.06], [-7.78, 9.91, 47.49], [-7.04, 6.77, 47.49], [-6.07, 8.68, 46.46], [-3.37, 9.35, 46.46], [-4.35, 7.44, 45.43], [-5.09, 10.59, 45.43], [-6.74, 4.97, 44.85], [-4.72, 9.01, 42.72], [-7.11, 6.55, 42.15], [-7.71, 10.13, 42.15], [-5.39, 5.31, 41.12], [-2.7, 5.98, 41.11], [-5.02, 10.8, 40.09], [-4.42, 7.22, 40.08], [-7.41, 8.34, 39.51], [-4.05, 5.65, 37.38], [-7.78, 9.91, 36.81], [-7.04, 6.77, 36.81], [-6.07, 8.68, 35.78], [-3.37, 9.35, 35.77], [-4.35, 7.44, 34.74], [-5.09, 10.59, 34.74], [-6.74, 4.97, 34.17], [-4.7, 9.05, 32.02], [-7.11, 6.55, 31.52], [-7.72, 10.09, 31.52], [-5.4, 5.34, 30.42], [-2.7, 6.03, 30.42], [-5.08, 10.9, 29.35], [-4.44, 7.26, 29.41], [-7.46, 8.3, 28.98], [-10.11, 7.67, 53.22], [-0.39, 1.17, 52.89], [-0.97, 4.75, 52.89], [-10.78, 3.97, 51.84], [-8.08, 4.64, 51.84], [1.71, 5.42, 50.76], [-9.8, 5.89, 50.76], [-0.68, 2.96, 50.19], [-9.43, 4.3, 48.06], [-1.05, 4.53, 47.49], [-0.31, 1.38, 47.49], [0.67, 3.29, 46.46], [-8.76, 8.0, 46.46], [-9.73, 6.09, 45.43], [1.64, 5.2, 45.43], [-8.08, 11.71, 44.85], [-10.1, 7.67, 42.72], [-0.38, 1.16, 42.15], [-0.98, 4.75, 42.15], [-10.78, 3.97, 41.12], [-8.09, 4.64, 41.11], [1.71, 5.42, 40.09], [-9.8, 5.88, 40.08], [-0.68, 2.96, 39.51], [-9.43, 4.3, 37.38], [-1.05, 4.53, 36.81], [-0.31, 1.38, 36.81], [0.67, 3.29, 35.78], [-8.76, 8.0, 35.77], [-9.73, 6.09, 34.74], [1.64, 5.2, 34.74], [-8.08, 11.71, 34.17], [-10.1, 7.67, 32.05], [-0.46, 1.13, 31.53], [-0.98, 4.78, 31.51], [-10.81, 3.97, 30.5], [-8.11, 4.66, 30.44], [1.73, 5.36, 29.37], [-9.86, 5.85, 29.42], [-0.71, 2.93, 29.07]], "relaxed_positions_A": [[-6.06, 4.04, 7.26], [-8.07, 6.05, 8.16], [-8.07, 4.03, 9.78], [-6.06, 6.05, 9.77], [-6.06, 4.04, 11.38], [-8.08, 6.06, 12.2], [-6.06, 4.04, 14.31], [-8.08, 6.06, 15.13], [-8.08, 4.04, 16.72], [-6.06, 6.06, 16.72], [-6.06, 4.04, 18.31], [-8.08, 6.06, 19.14], [-6.06, 4.04, 21.24], [-8.1, 6.06, 22.05], [-8.11, 4.06, 23.72], [-6.09, 6.06, 23.59], [-6.05, 4.07, 25.16], [-7.99, 6.16, 26.19], [-6.06, 8.08, 7.26], [-8.07, 10.09, 8.16], [-8.07, 8.07, 9.78], [-6.06, 10.09, 9.77], [-6.06, 8.08, 11.38], [-8.08, 10.1, 12.2], [-6.06, 8.08, 14.31], [-8.08, 10.1, 15.13], [-8.08, 8.08, 16.72], [-6.06, 10.1, 16.72], [-6.06, 8.08, 18.31], [-8.08, 10.1, 19.14], [-6.06, 8.08, 21.24], [-8.08, 10.13, 22.09], [-8.09, 8.1, 23.65], [-6.03, 10.14, 23.7], [-6.01, 8.07, 25.11], [-8.0, 10.05, 26.22], [-2.02, 4.04, 7.26], [-4.03, 6.05, 8.16], [-4.03, 4.03, 9.78], [-2.02, 6.05, 9.77], [-2.02, 4.04, 11.38], [-4.04, 6.06, 12.2], [-2.02, 4.04, 14.31], [-4.04, 6.06, 15.13], [-4.04, 4.04, 16.72], [-2.02, 6.06, 16.72], [-2.02, 4.04, 18.31], [-4.04, 6.06, 19.14], [-2.02, 4.04, 21.24], [-4.04, 6.05, 22.01], [-4.05, 4.0, 23.6], [-2.0, 6.03, 23.57], [-2.07, 4.06, 25.15], [-4.04, 6.06, 25.95], [-2.02, 8.08, 7.26], [-4.03, 10.09, 8.16], [-4.03, 8.07, 9.78], [-2.02, 10.09, 9.77], [-2.02, 8.08, 11.38], [-4.04, 10.1, 12.2], [-2.02, 8.08, 14.31], [-4.04, 10.1, 15.13], [-4.04, 8.08, 16.72], [-2.02, 10.1, 16.72], [-2.02, 8.08, 18.31], [-4.04, 10.1, 19.14], [-2.02, 8.08, 21.24], [-4.04, 10.12, 22.03], [-4.04, 8.1, 23.57], [-6.05, 2.03, 23.6], [-2.02, 8.04, 25.08], [-3.92, 10.04, 26.13], [-10.09, 4.04, 7.26], [0.0, 2.01, 8.16], [-8.07, 12.11, 9.78], [-10.09, 6.05, 9.77], [-10.09, 4.04, 11.38], [0.0, 2.02, 12.2], [-10.1, 4.04, 14.31], [0.0, 2.02, 15.13], [0.0, 0.0, 16.72], [-10.1, 6.06, 16.72], [-10.1, 4.04, 18.31], [0.0, 2.02, 19.14], [-10.1, 4.04, 21.24], [-0.01, 1.99, 22.11], [-8.06, 12.1, 23.76], [-10.09, 6.05, 23.74], [-10.06, 4.03, 25.44], [-0.04, 2.04, 26.14], [-10.09, 8.08, 7.26], [0.0, 6.05, 8.16], [0.01, 4.03, 9.78], [2.02, 6.05, 9.77], [-10.09, 8.08, 11.38], [0.0, 6.06, 12.2], [2.02, 4.04, 14.31], [0.0, 6.06, 15.13], [0.0, 4.04, 16.72], [2.02, 6.06, 16.72], [2.02, 4.04, 18.31], [0.0, 6.06, 19.14], [2.02, 4.04, 21.24], [0.03, 6.05, 22.05], [0.01, 4.01, 23.65], [2.03, 6.07, 23.74], [2.02, 4.06, 25.25], [-0.11, 5.99, 26.12], [2.02, 8.08, 7.26], [-4.03, 2.01, 8.16], [0.01, 8.07, 9.78], [-2.02, 2.02, 9.77], [2.02, 8.08, 11.38], [-4.04, 2.02, 12.2], [2.02, 8.08, 14.31], [-4.04, 2.02, 15.13], [0.0, 8.08, 16.72], [-2.02, 2.02, 16.72], [2.02, 8.08, 18.31], [-4.04, 2.02, 19.14], [2.02, 8.08, 21.24], [-4.03, 2.0, 22.04], [0.04, 8.06, 23.68], [-2.05, 1.98, 23.7], [1.95, 8.05, 25.48], [-4.14, 2.03, 26.14], [-3.38, 2.3, 53.2], [-1.74, 7.91, 52.87], [-6.36, 3.42, 52.87], [-0.02, 6.68, 51.82], [2.68, 7.35, 51.82], [-3.68, 4.08, 50.74], [0.96, 8.59, 50.74], [-2.03, 9.7, 50.17], [1.33, 7.01, 48.05], [-6.44, 3.19, 47.47], [-1.66, 8.12, 47.47], [-4.72, 1.96, 46.44], [-2.03, 2.63, 46.44], [1.03, 8.8, 45.41], [-3.75, 3.87, 45.41], [-1.36, 6.33, 44.83], [-3.38, 2.29, 42.71], [-1.73, 7.91, 42.13], [-6.37, 3.41, 42.13], [-0.01, 6.67, 41.1], [2.68, 7.34, 41.1], [-3.68, 4.09, 40.07], [0.96, 8.58, 40.07], [-2.03, 9.7, 39.49], [1.33, 7.01, 37.36], [-6.44, 3.19, 36.79], [-1.66, 8.12, 36.79], [-4.72, 1.96, 35.76], [-2.03, 2.63, 35.76], [1.03, 8.8, 34.73], [-3.75, 3.87, 34.73], [-1.36, 6.33, 34.15], [-3.42, 2.24, 32.01], [-1.64, 7.94, 31.39], [-6.38, 3.4, 31.45], [0.03, 6.64, 30.28], [2.7, 7.27, 30.36], [-3.65, 4.13, 29.38], [1.09, 8.46, 29.1], [-2.01, 9.77, 28.93], [-4.73, 9.03, 53.2], [-7.12, 6.57, 52.87], [-7.71, 10.15, 52.87], [-5.4, 5.33, 51.82], [-2.7, 6.0, 51.82], [-5.03, 10.81, 50.74], [-4.42, 7.24, 50.74], [-7.41, 8.35, 50.17], [-4.05, 5.66, 48.05], [-7.79, 9.93, 47.47], [-7.04, 6.78, 47.47], [-6.07, 8.69, 46.44], [-3.38, 9.36, 46.44], [-4.35, 7.45, 45.41], [-5.1, 10.6, 45.41], [-6.74, 4.99, 44.83], [-4.72, 9.03, 42.71], [-7.12, 6.56, 42.13], [-7.72, 10.14, 42.13], [-5.4, 5.32, 41.1], [-2.7, 6.0, 41.1], [-5.03, 10.82, 40.07], [-4.42, 7.23, 40.07], [-7.42, 8.35, 39.49], [-4.05, 5.66, 37.36], [-7.79, 9.93, 36.79], [-7.04, 6.78, 36.79], [-6.07, 8.69, 35.76], [-3.38, 9.36, 35.76], [-4.35, 7.45, 34.73], [-5.1, 10.6, 34.73], [-6.74, 4.99, 34.15], [-4.7, 9.06, 32.01], [-7.12, 6.54, 31.49], [-7.73, 10.1, 31.51], [-5.4, 5.33, 30.42], [-2.69, 6.03, 30.41], [-5.09, 10.89, 29.34], [-4.45, 7.25, 29.42], [-7.45, 8.31, 28.99], [-10.11, 7.68, 53.2], [-0.39, 1.18, 52.87], [-0.98, 4.76, 52.87], [-10.79, 3.98, 51.82], [-8.09, 4.65, 51.82], [1.7, 5.43, 50.74], [-9.81, 5.9, 50.74], [-0.68, 2.97, 50.17], [-9.44, 4.31, 48.05], [-1.06, 4.54, 47.47], [-0.31, 1.39, 47.47], [0.66, 3.3, 46.44], [-8.76, 8.01, 46.44], [-9.74, 6.1, 45.41], [1.63, 5.21, 45.41], [-8.09, 11.72, 44.83], [-10.11, 7.68, 42.71], [-0.39, 1.18, 42.13], [-0.99, 4.76, 42.13], [-10.78, 3.98, 41.1], [-8.09, 4.65, 41.1], [1.7, 5.43, 40.07], [-9.81, 5.89, 40.07], [-0.68, 2.97, 39.49], [-9.44, 4.31, 37.36], [-1.06, 4.54, 36.79], [-0.31, 1.39, 36.79], [0.66, 3.3, 35.76], [-8.76, 8.01, 35.76], [-9.74, 6.1, 34.73], [1.63, 5.21, 34.73], [-8.09, 11.72, 34.15], [-10.1, 7.68, 32.04], [-0.48, 1.13, 31.5], [-0.96, 4.82, 31.47], [-10.81, 3.97, 30.48], [-8.12, 4.65, 30.41], [1.74, 5.35, 29.34], [-9.87, 5.84, 29.42], [-0.7, 2.94, 29.07]], "largest_force_eV_per_A": 0.042}, "notes_on_the_results": {"warnings": ["In r²SCAN's narrower gaps the two crystals' bands overlap, so charge that passes between them may make the offsets too small."]}, "run_times": ["structure search with the learned potential PET-MAD and D3 (246 atoms): 349 s on 16 vCPUs (AMD EPYC).", "r²SCAN+rVV10 potentials and edges of a bulk crystal in our DFT code, 2 runs (6 to 8 atoms): 9 s each on 16 vCPUs (Intel Xeon).", "HSE06 band edges of a bulk crystal in our DFT code, 2 runs (6 to 8 atoms): 12 to 19 s each on 16 vCPUs (AMD EPYC, Intel Xeon).", "r²SCAN+rVV10 relaxation of a slab in our DFT code, 3 runs (120 to 246 atoms): 132 to 1,233 s each on 16 vCPUs (AMD EPYC, Intel Xeon).", "r²SCAN+rVV10 single point of a slab in our DFT code (246 atoms): 385 s on 60 vCPUs (AMD EPYC).", "r²SCAN+rVV10 single point of a slab in our DFT code, 2 runs (120 to 126 atoms): 34 to 122 s each on 16 vCPUs (AMD EPYC)."]}